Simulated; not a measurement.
{"material": "amorphous Al₅₈Si₄₂ oxynitride with 27% N", "family": "silicate, aluminate and oxynitride glasses", "design": {"Al": 58, "Mg": 0, "Sr": 0, "La": 0, "Y": 0, "Sc": 0, "Ta": 0, "Ti": 0, "nitrogen": 27}, "nominal_atomic_percent": {"Al": 23.14, "Si": 16.76, "O": 43.88, "N": 16.23}, "method": "One small cell of this glass, which a learned potential quenched from the melt. r²SCAN in the DFT code relaxed the atoms without spin, in a cell whose volume the potential had set, and HSE06 was run on the result. A gap lies between a cell's highest filled and lowest empty levels at Γ, so tail and defect states count. The formation energy is from the elements' crystals and O₂ and N₂ molecules, with no correction. The quench is many orders of magnitude faster than any real melt's, and the glass has no hydrogen or pores, so a deposited film may be denser or lighter. This composition may crystallise, unmix or lose nitrogen when it is really melted.", "check_against_measurements": "None of these values has been checked against measurements.", "atoms_in_the_cell": {"Al": 19, "N": 13, "O": 37, "Si": 14}, "shows_crystalline_order": false, "formation_energy_ev_per_atom": -2.476, "r2scan_gap_ev": 3.35, "hse06_gap_ev": 4.299, "relaxation": {"converged": true, "steps": 9, "energy_change_ev": -0.115, "largest_force_left_ev_per_angstrom": 0.015}, "structure_from_the_learned_potential": {"cubic_cell_side_angstrom": 9.984, "positions_angstrom": {"Al": [[2.927, 7.104, 1.03], [3.302, 9.971, 7.461], [2.38, 3.48, 4.714], [0.377, 3.155, 0.501], [6.87, 4.175, 4.439], [5.075, 5.275, 1.59], [6.539, 9.143, 7.928], [7.107, 7.319, 0.24], [3.5, 0.666, 3.803], [7.998, 1.981, 2.059], [3.573, 2.481, 0.528], [5.142, 2.449, 2.876], [8.759, 8.97, 5.791], [1.763, 0.241, 0.389], [2.293, 2.469, 7.965], [8.43, 6.453, 7.373], [7.955, 4.437, 0.123], [5.659, 8.733, 4.983], [0.1, 6.027, 5.102]], "N": [[8.751, 7.648, 1.146], [0.951, 3.6, 8.847], [7.754, 0.21, 1.812], [8.446, 2.622, 0.354], [4.95, 0.686, 2.507], [2.961, 8.837, 0.507], [4.343, 7.421, 5.025], [9.539, 2.393, 2.953], [6.091, 3.115, 5.92], [3.987, 2.473, 4.312], [1.804, 0.698, 8.408], [9.549, 4.714, 1.531], [5.803, 8.588, 0.728]], "O": [[8.528, 4.81, 4.167], [6.965, 9.061, 6.198], [0.035, 5.466, 6.842], [3.85, 6.37, 2.438], [0.921, 4.488, 4.105], [1.75, 1.595, 4.114], [4.869, 0.346, 5.339], [5.701, 5.262, 3.541], [6.827, 2.933, 3.056], [6.953, 0.706, 8.646], [3.35, 4.949, 4.708], [5.103, 5.032, 7.83], [2.486, 5.639, 7.901], [9.936, 9.859, 9.91], [6.44, 8.555, 3.463], [7.334, 5.294, 6.61], [7.29, 7.588, 8.431], [1.472, 7.05, 4.806], [4.732, 9.163, 8.277], [9.551, 9.113, 7.358], [8.907, 5.775, 9.285], [7.116, 3.469, 8.499], [4.273, 1.05, 9.872], [6.633, 5.555, 0.711], [8.849, 7.224, 5.699], [4.539, 3.537, 1.578], [1.864, 2.023, 0.942], [3.983, 5.866, 0.107], [2.562, 8.869, 6.415], [9.211, 1.632, 7.94], [1.846, 3.487, 6.485], [1.311, 6.594, 0.732], [9.423, 0.159, 4.691], [3.772, 1.719, 7.017], [0.428, 9.89, 2.272], [2.7, 9.126, 3.79], [3.549, 3.439, 9.024]], "Si": [[3.761, 5.049, 8.693], [9.743, 6.291, 0.754], [0.309, 0.981, 3.602], [7.888, 1.981, 8.841], [1.202, 4.632, 7.589], [4.28, 6.043, 4.061], [6.337, 4.201, 7.199], [9.116, 9.298, 1.367], [9.627, 4.073, 3.163], [0.142, 0.3, 8.254], [6.193, 9.514, 2.176], [4.799, 1.997, 5.725], [4.476, 9.413, 0.015], [2.699, 8.073, 5.032]]}}, "structure_relaxed_by_dft": {"cubic_cell_side_angstrom": 9.984, "positions_angstrom": {"Al": [[2.917, 7.109, 1.056], [3.288, 9.966, 7.465], [2.407, 3.523, 4.735], [0.38, 3.129, 0.532], [6.876, 4.187, 4.443], [5.065, 5.291, 1.61], [6.537, 9.136, 7.922], [7.093, 7.335, 0.252], [3.478, 0.677, 3.781], [7.995, 1.988, 2.066], [3.635, 2.433, 0.54], [5.134, 2.471, 2.902], [8.764, 8.971, 5.769], [1.731, 0.219, 0.406], [2.273, 2.458, 7.986], [8.444, 6.459, 7.378], [7.966, 4.436, 0.148], [5.66, 8.746, 4.989], [0.137, 6.046, 5.12]], "N": [[8.758, 7.654, 1.13], [0.928, 3.579, 8.862], [7.74, 0.224, 1.811], [8.439, 2.616, 0.357], [4.922, 0.734, 2.481], [2.956, 8.835, 0.502], [4.343, 7.444, 5.044], [9.557, 2.392, 2.928], [6.086, 3.125, 5.915], [3.966, 2.487, 4.325], [1.793, 0.69, 8.412], [9.53, 4.717, 1.543], [5.795, 8.597, 0.726]], "O": [[8.539, 4.799, 4.18], [6.975, 9.052, 6.197], [0.058, 5.478, 6.852], [3.854, 6.377, 2.462], [0.936, 4.49, 4.098], [1.758, 1.535, 4.074], [4.896, 0.364, 5.31], [5.698, 5.274, 3.564], [6.829, 2.933, 3.072], [6.946, 0.696, 8.653], [3.358, 4.983, 4.754], [5.099, 5.006, 7.845], [2.484, 5.613, 7.922], [9.911, 9.863, 9.888], [6.404, 8.598, 3.451], [7.329, 5.296, 6.636], [7.309, 7.591, 8.444], [1.476, 7.083, 4.78], [4.722, 9.115, 8.254], [9.56, 9.098, 7.34], [8.918, 5.762, 9.29], [7.124, 3.46, 8.5], [4.298, 1.02, 9.815], [6.638, 5.556, 0.728], [8.854, 7.216, 5.7], [4.549, 3.546, 1.589], [1.898, 2.0, 0.939], [3.992, 5.87, 0.116], [2.518, 8.969, 6.345], [9.196, 1.618, 7.928], [1.852, 3.479, 6.505], [1.311, 6.572, 0.748], [9.415, 0.138, 4.642], [3.784, 1.715, 7.029], [0.443, 9.894, 2.219], [2.753, 9.1, 3.722], [3.523, 3.43, 9.059]], "Si": [[3.757, 5.03, 8.718], [9.742, 6.29, 0.756], [0.317, 0.963, 3.576], [7.889, 1.968, 8.836], [1.195, 4.616, 7.613], [4.29, 6.063, 4.097], [6.337, 4.184, 7.207], [9.092, 9.31, 1.352], [9.634, 4.068, 3.172], [0.135, 0.296, 8.231], [6.16, 9.548, 2.166], [4.791, 1.987, 5.722], [4.466, 9.383, 9.965], [2.707, 8.108, 5.003]]}}, "run_times": ["a learned potential's quench at 7 K/ps in LAMMPS, 4 melts to a run, 4 runs (401 atoms): 4,614 to 4,671 s each on 4 vCPUs (AMD EPYC).", "a learned potential's quench of 6 small cells in LAMMPS (80 atoms): 242 s on 4 vCPUs (AMD EPYC).", "r²SCAN relaxation, 6 runs (78 to 83 atoms): 25 to 58 s each on 16 vCPUs (AMD EPYC, Intel Xeon).", "r²SCAN single point, 6 runs (78 to 83 atoms): 6 to 16 s each on 16 vCPUs (AMD EPYC, Intel Xeon).", "HSE06 single point, 6 runs (78 to 83 atoms): 23 to 99 s each on 16 vCPUs (AMD EPYC, Intel Xeon)."]}